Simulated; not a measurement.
{"series": "Crystals of H and V", "what_changes": "the composition, and with it the structure", "about": "These values are gathered from the members' own records, and the series may have further members that aren't given here. A pair of members is compared in the methods that have both. The methods disagree on it if two put it in opposite orders, each by more than any stated margin, and it's otherwise too close to tell if one is within that margin. Signs are counted likewise. A percentage is null where the mean size is within the margin. Agreement between methods doesn't show that they're right.", "quantities": [{"quantity": "the static energy of formation from the elements, in eV an atom", "methods_and_checks": ["Plane-wave PAW DFT, with no Hubbard U or spin–orbit coupling. rev-vdW-DF2 made the structures, and the other functionals are single points on those. Each energy had a search for lower electronic states, and is extrapolated to no smearing. optB88-vdW is close kin to rev-vdW-DF2, so their agreement shows little, and RPBE has no dispersion, which leaves layered and molecular crystals strained or unbound. H is counted from the free molecule. This sort of solid hasn't been checked against measurements here."], "members": [{"member": "VH2 in Fm-3m (225)", "rev-vdW-DF2": -0.222, "r²SCAN+rVV10": -0.258, "optB88-vdW": -0.218, "RPBE": -0.118}, {"member": "V2H in C2/m (12)", "rev-vdW-DF2": -0.146, "r²SCAN+rVV10": -0.192, "optB88-vdW": -0.136, "RPBE": -0.099}], "agreement": {"margin": 0.01, "all methods": {"on_each_member's_sign": {"agree": 2, "disagree": 0}, "on_each_pair's_order": {"agree": 1, "disagree": 0}}, "r²SCAN+rVV10 against rev-vdW-DF2": {"on_each_member's_sign": {"agree": 2, "disagree": 0}, "on_each_pair's_order": {"agree": 1, "disagree": 0}, "mean_difference": -0.041, "mean_absolute_difference_as_percent_of_the_mean_size": 22.3, "mean_absolute_difference_in_changes_between_members_as_percent_of_their_mean_size": 13.2}, "optB88-vdW against rev-vdW-DF2": {"on_each_member's_sign": {"agree": 2, "disagree": 0}, "on_each_pair's_order": {"agree": 1, "disagree": 0}, "mean_difference": 0.007, "mean_absolute_difference_as_percent_of_the_mean_size": 3.8, "mean_absolute_difference_in_changes_between_members_as_percent_of_their_mean_size": 7.9}, "RPBE against rev-vdW-DF2": {"on_each_member's_sign": {"agree": 2, "disagree": 0}, "on_each_pair's_order": {"agree": 1, "disagree": 0}, "mean_difference": 0.0755, "mean_absolute_difference_as_percent_of_the_mean_size": 41.0, "mean_absolute_difference_in_changes_between_members_as_percent_of_their_mean_size": 75.0}}}]}